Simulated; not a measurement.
{"material": "P2₁/c Sr₂B₂O₅(101) on P4₂/mnm GeO₂(100)", "family": "junctions of semiconductors and insulators", "design": {"substrate": "GeO2", "film": "Sr2B2O5", "fit": 1}, "method": "One abrupt interface between two stoichiometric slabs in vacuum, at 0 K, with the film strained to the substrate. Indices are on the axes of each space group's standard setting. Each crystal was relaxed beforehand in r²SCAN+rVV10 in VASP. The learned potential PET-MAD ranked its faces and endings, and with D3 chose the arrangement, and but for magnetic metals and some other magnets set the film's thinning and inner displacements and each slab's far face, which DFT holds as they are. r²SCAN+rVV10 in our DFT code (PAW, 480 eV, dipole correction) relaxed up to 6 Å on each side of the interface, and the same atoms of each slab alone, for up to three pairs of endings. The values are those of the pair with the highest work of separation less the cost of its two cuts, which is the potential's less what the bare slabs gain in DFT. Band edges are those of the unstrained bulk crystals in HSE06, plus any spin–orbit shift from r²SCAN in VASP, lined up by the atoms' potentials in each slab's middle, and followed to the interface along any field there.", "check_against_measurements": {"summary": "The valence offsets were compared with published measurements on 103 pairs, whatever face was measured, and the conduction offsets on 40, many of them derived from measured gaps. They were 0.91 and 0.93 eV off (root mean square). Half of the valence offsets were within 0.38 eV, but 19 missed by over 1 eV, and the worst by 3.9 eV. Sorted afterwards, those with a face that is said to be made neutral by a partly filled plane, or with a warning of a field, did no better than predicting no change, and those with a gap of over 6 eV were about 1.2 eV off. The work and the dipole are unchecked. About a fifth of the library was added after this comparison: most of its magnets, ordered alloys and semimetals, every crystal of over 24 atoms, and those with Pr, Nd or a noble gas.", "properties": {"valence offset": {"bar": "missed, with a mean error in a change of 0.92 eV, against a bar of 0.35 and 1.76 for predicting no change", "least_change_taken_as_resolved": "0.95 eV"}, "conduction offset": {"bar": "missed, with a mean error in a change of 0.70 eV, against a bar of 0.35 and 1.42 for predicting no change", "least_change_taken_as_resolved": "0.95 eV"}}}, "warnings": ["Only those faces of Sr₂B₂O₅ that have small cells were tried, so it may have one of lower energy.", "Nothing tests how far the two crystals would react in time, or whether this interface could be grown. Other faces, endings or oxygen contents can give very different values."], "caution": "Some of these results are doubtful; see the notes after them.", "substrate": {"formula": "GeO2", "space_group": "P4_2/mnm", "lattice_lengths_A": [4.4, 4.4, 2.875], "face": "(100)", "cells_in_the_ending": 1, "outer_planes_before_relaxing": "O, Ge at 0.9 Å, O at 1.7 Å, O at 2.2 Å", "on_the_relaxed_bare_face": "each element's outermost atom lies at a depth of 0.0 Å for O and 1.0 Å for Ge", "hse06_gap_eV": 3.75, "r2scan_rvv10_gap_without_spin_orbit_coupling_eV": 2.51, "spin_orbit_coupling_included": true, "bare_ionisation_energy_eV": 9.6, "bare_electron_affinity_eV": 5.85}, "film": {"formula": "Sr2B2O5", "space_group": "P2_1/c", "lattice_lengths_A": [7.723, 5.335, 11.824], "face": "(101)", "cells_in_the_ending": 1, "outer_planes_before_relaxing": "Sr₂, B₄O₇ at 1.4 Å, O₃ at 1.7 Å, Sr₂ at 2.9 Å (the cut goes through a plane of Sr₃, and leaves it partly filled, with Sr₂)", "on_the_relaxed_bare_face": "each element's outermost atom lies at a depth of 0.0 Å for Sr, 0.5 Å for O and 0.9 Å for B", "note": "The lattice lengths are the unstrained crystal's, and the bare levels the strained film's.", "hse06_gap_eV": 6.17, "r2scan_rvv10_gap_without_spin_orbit_coupling_eV": 4.93, "spin_orbit_coupling_included": true, "bare_ionisation_energy_eV": 4.4, "bare_electron_affinity_eV": -1.77}, "fit": "1 cell of Sr₂B₂O₅(101) on 6 of GeO₂(100), with [010] along [01-1], in 75.9 Å² and 252 atoms; the film is strained by +2.8% and −4.6% in the plane and +1.3% along its normal", "values": {"valence_offset_eV": 3.08, "conduction_offset_eV": 5.5, "work_of_separation_J_per_m2": 0.36, "shortest_distance_across_A": 2.73, "interface_dipole_eV": -2.12, "alignment": "staggered (type II), with the lower conduction edge in GeO₂ and the higher valence edge in Sr₂B₂O₅"}, "standard_errors": {"valence_offset_eV": 0.2, "conduction_offset_eV": 0.2, "interface_dipole_eV": 0.2}, "definitions": {"valence_offset_eV": "The film's valence edge less the substrate's.", "conduction_offset_eV": "The film's conduction edge less the substrate's.", "work_of_separation_J_per_m2": "The energy to part the interface into two relaxed slabs, with the film still strained.", "shortest_distance_across_A": "The shortest distance between an atom of the substrate and one of the film.", "interface_dipole_eV": "How far joining raises the film's levels against the substrate's, from where a common vacuum level puts them.", "standard_errors": "Rough allowances for tied endings, a field in a slab, charge in r²SCAN's bands or a semimetal's gap on the k-mesh. They aren't statistical, and leave out the method's own error."}, "search": ["the learned potential PET-MAD, with D3's dispersion, relaxed 32 placings, and has a work of separation of 0.60 J/m² for this one", "GeO₂ ends, before relaxing and in one cell of its face, in O, Ge at 0.9 Å, O at 1.7 Å, O at 2.2 Å", "Sr₂B₂O₅ ends, before relaxing and in one cell of its face, in Sr₂, B₄O₇ at 1.4 Å, O₃ at 1.7 Å, Sr₂ at 2.9 Å (the cut goes through a plane of Sr₃, and leaves it partly filled, with Sr₂)"], "other_endings": [], "bonding": "shortest distance across 2.73 Å (Sr–O, the film's atom first); contacts within 1.17 times their covalent radii and 0.7 Å of both atoms' shortest: Sr–O 4.0 per nm² at 2.73–2.76 Å", "structure": {"cell_A": [[2.875, 4.4, 0.0], [-11.501, 8.799, 0.0], [0.0, 0.0, 51.2]], "symbols": "O Ge O O Ge O O Ge O O Ge O O Ge O O Ge O O Ge O O Ge O O Ge O O Ge O O Ge O O Ge O O Ge O O Ge O O Ge O O Ge O O Ge O O Ge O O Ge O O Ge O O Ge O O Ge O O Ge O O Ge O O Ge O O Ge O O Ge O O Ge O O Ge O O Ge O O Ge O O Ge O O Ge O O Ge O O Ge O O Ge O O Ge O O Ge O O Ge O O Ge O O Ge O O Ge O O Ge O O Ge O O Ge O O Ge O O Ge O O Ge O Sr Sr O O O B O B O B O O B O O O Sr Sr Sr Sr O O O B O O B B O O B O O O Sr Sr Sr Sr O O O B O O B B O O B O O O Sr Sr Sr Sr O O O B O B O B O O B O O O Sr Sr Sr Sr O O O B O O B B O O B O O O Sr Sr Sr Sr O O O B O O B B O O B O O O Sr Sr", "substrate_atoms": 144, "positions_from_the_learned_potential_A": [[-8.63, 10.4, 6.62], [-7.19, 10.92, 7.6], [-8.63, 12.0, 8.37], [-7.19, 9.72, 8.98], [-8.63, 8.8, 9.8], [-10.06, 7.94, 10.64], [-8.63, 10.14, 11.15], [-7.19, 11.0, 12.0], [-8.63, 11.85, 12.85], [-7.19, 9.65, 13.34], [-8.63, 8.8, 14.2], [-10.06, 7.94, 15.05], [-8.63, 10.14, 15.54], [-7.19, 11.0, 16.4], [-8.63, 11.85, 17.25], [-7.19, 9.65, 17.74], [-8.63, 8.8, 18.6], [-10.06, 7.96, 19.48], [-8.63, 10.14, 19.98], [-7.19, 11.01, 20.78], [-8.62, 11.91, 21.66], [-7.18, 9.81, 22.23], [-8.62, 8.78, 22.93], [-10.02, 8.27, 24.01], [-5.75, 6.0, 6.62], [-4.31, 6.52, 7.6], [-5.75, 7.6, 8.37], [-4.31, 5.32, 8.98], [-5.75, 4.4, 9.8], [-4.31, 7.94, 10.64], [-5.75, 5.74, 11.15], [-4.31, 6.6, 12.0], [-5.75, 7.46, 12.85], [-4.31, 5.26, 13.34], [-2.88, 8.8, 14.2], [-4.31, 7.94, 15.05], [-5.75, 5.74, 15.54], [-4.31, 6.6, 16.4], [-5.75, 7.46, 17.25], [-4.31, 5.26, 17.74], [-2.88, 8.8, 18.6], [-4.31, 7.96, 19.49], [-5.75, 5.74, 20.0], [-4.32, 6.62, 20.8], [-5.76, 7.51, 21.67], [-4.32, 5.41, 22.28], [-2.88, 8.72, 23.01], [-4.31, 8.22, 24.02], [-5.75, 10.4, 6.62], [-7.19, 6.52, 7.6], [-8.63, 7.6, 8.37], [-4.31, 9.72, 8.98], [-5.75, 8.8, 9.8], [-7.19, 7.94, 10.64], [-5.75, 10.14, 11.15], [-7.19, 6.6, 12.0], [-8.63, 7.46, 12.85], [-4.31, 9.65, 13.34], [-5.75, 8.8, 14.2], [-7.19, 7.94, 15.05], [-5.75, 10.14, 15.54], [-7.19, 6.6, 16.4], [-8.63, 7.46, 17.25], [-4.31, 9.65, 17.74], [-5.75, 8.8, 18.6], [-7.18, 7.95, 19.48], [-5.75, 10.14, 19.98], [-7.19, 6.61, 20.8], [-8.63, 7.51, 21.64], [-4.32, 9.81, 22.26], [-5.74, 8.74, 23.02], [-7.22, 8.28, 24.02], [-2.88, 6.0, 6.62], [-1.44, 6.52, 7.6], [-2.88, 7.6, 8.37], [-1.44, 5.32, 8.98], [-2.88, 4.4, 9.8], [-4.31, 3.54, 10.64], [-2.88, 5.74, 11.15], [-1.44, 6.6, 12.0], [-2.88, 7.46, 12.85], [-1.44, 5.26, 13.34], [-2.88, 4.4, 14.2], [-4.31, 3.54, 15.05], [-2.88, 5.74, 15.54], [-1.44, 6.6, 16.4], [-2.88, 7.46, 17.25], [-1.44, 5.26, 17.74], [-2.88, 4.4, 18.6], [-4.32, 3.55, 19.48], [-2.89, 5.74, 19.99], [-1.44, 6.61, 20.79], [-2.88, 7.51, 21.66], [-1.43, 5.41, 22.24], [-2.87, 4.35, 22.96], [-4.29, 3.76, 23.99], [-0.0, 1.6, 6.62], [-10.06, 10.92, 7.6], [0.0, 3.2, 8.37], [-10.06, 9.72, 8.98], [0.0, 0.0, 9.8], [1.44, 3.54, 10.64], [-0.0, 1.34, 11.15], [1.44, 2.2, 12.0], [-0.0, 3.06, 12.85], [-10.06, 9.65, 13.34], [0.0, 0.0, 14.2], [1.44, 3.54, 15.05], [0.0, 1.34, 15.54], [1.44, 2.2, 16.4], [-0.0, 3.06, 17.25], [-10.06, 9.65, 17.74], [0.0, 0.0, 18.6], [1.44, 3.56, 19.48], [0.0, 1.35, 19.98], [1.44, 2.22, 20.79], [-0.0, 3.11, 21.65], [-10.07, 9.81, 22.23], [-8.63, 13.13, 23.01], [1.44, 3.83, 24.01], [-0.0, 6.0, 6.62], [-1.44, 2.12, 7.6], [-2.88, 3.2, 8.37], [1.44, 5.32, 8.98], [0.0, 4.4, 9.8], [-1.44, 3.54, 10.64], [-0.0, 5.74, 11.15], [-1.44, 2.2, 12.0], [-2.88, 3.06, 12.85], [1.44, 5.26, 13.34], [0.0, 4.4, 14.2], [-1.44, 3.54, 15.05], [-0.0, 5.74, 15.54], [-1.44, 2.2, 16.4], [-2.88, 3.06, 17.25], [1.44, 5.26, 17.74], [0.0, 4.4, 18.6], [-1.44, 3.56, 19.48], [-0.0, 5.74, 19.97], [-1.44, 2.2, 20.79], [-2.87, 3.12, 21.64], [1.44, 5.41, 22.24], [0.01, 4.32, 23.0], [-1.45, 3.88, 24.03], [1.9, 4.45, 44.58], [-4.56, 6.86, 44.3], [-3.91, 4.58, 43.85], [-1.85, 1.89, 43.44], [-10.69, 8.21, 43.32], [-1.07, 2.98, 43.65], [-8.78, 6.8, 43.22], [-2.74, 5.02, 43.33], [-6.52, 6.25, 43.35], [-4.93, 10.2, 43.27], [-2.65, 6.29, 42.79], [-1.53, 4.29, 43.34], [-7.34, 11.32, 43.19], [0.22, 2.85, 44.07], [-8.13, 10.25, 43.02], [-5.14, 8.86, 43.13], [-2.72, 8.66, 41.94], [-10.32, 10.25, 41.9], [-7.23, 8.36, 41.8], [-0.31, 5.62, 41.55], [-0.75, 0.9, 40.33], [-9.37, 8.43, 40.42], [-6.16, 6.71, 40.3], [-7.22, 11.7, 40.25], [-4.31, 5.33, 40.07], [-3.25, 3.29, 40.32], [1.85, 3.98, 40.32], [-3.09, 4.62, 40.06], [0.59, 3.5, 40.54], [-8.67, 11.75, 40.18], [-4.83, 6.68, 40.11], [-6.74, 10.43, 40.07], [-3.99, 7.74, 40.01], [-1.91, 5.14, 39.7], [-1.1, 2.87, 38.81], [-4.75, 9.85, 38.73], [-2.09, 7.22, 38.5], [-8.6, 9.79, 38.42], [-7.79, 7.5, 37.38], [-5.68, 4.99, 37.22], [-0.15, 6.63, 37.09], [-4.88, 6.07, 37.04], [-1.11, 0.91, 37.07], [-10.37, 9.19, 36.98], [-6.63, 8.11, 37.07], [2.75, 4.3, 37.02], [-6.51, 9.46, 36.95], [-5.4, 7.41, 36.97], [0.33, 5.36, 36.96], [-3.54, 6.04, 36.88], [-0.38, 4.23, 36.81], [-9.01, 11.78, 36.88], [-6.65, 11.57, 35.68], [-2.48, 4.26, 35.49], [0.71, 2.33, 35.38], [-3.74, 8.21, 35.18], [-4.26, 3.6, 33.99], [-1.38, 2.36, 34.06], [-9.73, 9.35, 34.0], [0.78, 5.62, 33.91], [-7.87, 7.98, 33.89], [-1.64, 6.69, 33.85], [-6.75, 5.93, 33.92], [-6.64, 7.28, 33.8], [-2.9, 6.19, 33.89], [-0.65, 5.67, 33.8], [-8.39, 9.32, 33.83], [1.26, 4.35, 33.78], [-7.59, 10.4, 33.65], [-5.48, 7.89, 33.48], [-4.66, 5.59, 32.44], [-8.31, 12.57, 32.36], [-5.64, 9.95, 32.14], [-0.66, 3.72, 32.06], [0.14, 1.44, 31.13], [-9.26, 7.67, 30.9], [-3.67, 9.36, 30.83], [-8.44, 8.74, 30.77], [-4.65, 3.61, 30.77], [-2.4, 3.04, 30.53], [-10.19, 10.79, 30.8], [-0.79, 6.97, 30.65], [1.45, 3.34, 30.61], [-8.96, 10.09, 30.78], [-3.21, 8.09, 30.66], [-7.11, 8.69, 30.6], [-3.95, 6.97, 30.49], [-1.08, 5.66, 30.58], [1.37, 5.41, 29.21], [-6.08, 6.99, 29.05], [-2.94, 5.08, 29.0], [-7.56, 11.08, 28.88], [-8.09, 6.42, 27.69], [-5.15, 5.03, 27.9], [-2.02, 3.33, 27.45], [-3.05, 8.36, 27.71], [0.05, 2.34, 27.8], [-10.5, 9.0, 28.05], [-5.45, 9.49, 27.6], [-10.34, 10.29, 27.62], [-6.72, 9.03, 27.59], [-4.47, 8.48, 27.66], [-0.67, 3.51, 27.47], [-2.56, 7.1, 27.59], [-0.1, 4.72, 27.35], [-9.19, 10.7, 27.07], [-8.62, 8.41, 26.39], [-0.77, 6.69, 26.19]], "relaxed_positions_A": [[-8.63, 10.4, 6.62], [-7.19, 10.92, 7.6], [-8.63, 12.0, 8.37], [-7.19, 9.72, 8.98], [-8.63, 8.8, 9.8], [-10.06, 7.94, 10.64], [-8.63, 10.14, 11.15], [-7.19, 11.0, 12.0], [-8.63, 11.85, 12.85], [-7.19, 9.65, 13.34], [-8.63, 8.8, 14.2], [-10.06, 7.94, 15.05], [-8.63, 10.14, 15.54], [-7.19, 11.0, 16.4], [-8.63, 11.85, 17.25], [-7.19, 9.65, 17.74], [-8.63, 8.8, 18.6], [-10.06, 7.94, 19.45], [-8.62, 10.14, 19.96], [-7.19, 11.01, 20.79], [-8.62, 11.92, 21.64], [-7.18, 9.8, 22.21], [-8.62, 8.77, 22.93], [-10.02, 8.22, 23.99], [-5.75, 6.0, 6.62], [-4.31, 6.52, 7.6], [-5.75, 7.6, 8.37], [-4.31, 5.32, 8.98], [-5.75, 4.4, 9.8], [-4.31, 7.94, 10.64], [-5.75, 5.74, 11.15], [-4.31, 6.6, 12.0], [-5.75, 7.46, 12.85], [-4.31, 5.26, 13.34], [-2.88, 8.8, 14.2], [-4.31, 7.94, 15.05], [-5.75, 5.74, 15.54], [-4.31, 6.6, 16.4], [-5.75, 7.46, 17.25], [-4.31, 5.26, 17.74], [-2.88, 8.8, 18.6], [-4.31, 7.94, 19.46], [-5.74, 5.74, 19.97], [-4.31, 6.61, 20.81], [-5.76, 7.51, 21.65], [-4.32, 5.4, 22.27], [-2.88, 8.71, 23.02], [-4.31, 8.19, 24.0], [-5.75, 10.4, 6.62], [-7.19, 6.52, 7.6], [-8.63, 7.6, 8.37], [-4.31, 9.72, 8.98], [-5.75, 8.8, 9.8], [-7.19, 7.94, 10.64], [-5.75, 10.14, 11.15], [-7.19, 6.6, 12.0], [-8.63, 7.46, 12.85], [-4.31, 9.65, 13.34], [-5.75, 8.8, 14.2], [-7.19, 7.94, 15.05], [-5.75, 10.14, 15.54], [-7.19, 6.6, 16.4], [-8.63, 7.46, 17.25], [-4.31, 9.65, 17.74], [-5.75, 8.8, 18.6], [-7.19, 7.94, 19.46], [-5.75, 10.15, 19.96], [-7.18, 6.59, 20.8], [-8.62, 7.51, 21.62], [-4.32, 9.8, 22.25], [-5.75, 8.72, 23.02], [-7.23, 8.25, 24.0], [-2.88, 6.0, 6.62], [-1.44, 6.52, 7.6], [-2.88, 7.6, 8.37], [-1.44, 5.32, 8.98], [-2.88, 4.4, 9.8], [-4.31, 3.54, 10.64], [-2.88, 5.74, 11.15], [-1.44, 6.6, 12.0], [-2.88, 7.46, 12.85], [-1.44, 5.26, 13.34], [-2.88, 4.4, 14.2], [-4.31, 3.54, 15.05], [-2.88, 5.74, 15.54], [-1.44, 6.6, 16.4], [-2.88, 7.46, 17.25], [-1.44, 5.26, 17.74], [-2.88, 4.4, 18.6], [-4.32, 3.54, 19.45], [-2.88, 5.74, 19.97], [-1.44, 6.6, 20.8], [-2.87, 7.52, 21.63], [-1.43, 5.4, 22.23], [-2.87, 4.34, 22.97], [-4.29, 3.73, 23.97], [-0.0, 1.6, 6.62], [-10.06, 10.92, 7.6], [0.0, 3.2, 8.37], [-10.06, 9.72, 8.98], [0.0, 0.0, 9.8], [1.44, 3.54, 10.64], [-0.0, 1.34, 11.15], [1.44, 2.2, 12.0], [0.0, 3.06, 12.85], [-10.06, 9.65, 13.34], [0.0, 0.0, 14.2], [1.44, 3.54, 15.05], [0.0, 1.34, 15.54], [1.44, 2.2, 16.4], [0.0, 3.06, 17.25], [-10.06, 9.65, 17.74], [0.0, 0.0, 18.6], [1.44, 3.55, 19.46], [0.01, 1.34, 19.96], [1.44, 2.21, 20.79], [0.0, 3.12, 21.62], [-10.07, 9.8, 22.22], [-8.63, 13.12, 23.03], [1.44, 3.78, 23.99], [-0.0, 6.0, 6.62], [-1.44, 2.12, 7.6], [-2.88, 3.2, 8.37], [1.44, 5.32, 8.98], [0.0, 4.4, 9.8], [-1.44, 3.54, 10.64], [-0.0, 5.74, 11.15], [-1.44, 2.2, 12.0], [-2.88, 3.06, 12.85], [1.44, 5.26, 13.34], [0.0, 4.4, 14.2], [-1.44, 3.54, 15.05], [0.0, 5.74, 15.54], [-1.44, 2.2, 16.4], [-2.88, 3.06, 17.25], [1.44, 5.26, 17.74], [0.0, 4.4, 18.6], [-1.44, 3.54, 19.45], [0.0, 5.74, 19.96], [-1.43, 2.19, 20.8], [-2.87, 3.12, 21.62], [1.44, 5.4, 22.24], [0.01, 4.31, 23.0], [-1.45, 3.83, 23.99], [1.91, 4.43, 44.52], [-4.55, 6.85, 44.25], [-3.9, 4.57, 43.79], [-1.84, 1.88, 43.38], [-10.68, 8.19, 43.26], [-1.07, 2.97, 43.59], [-8.78, 6.78, 43.16], [-2.74, 5.01, 43.27], [-6.51, 6.24, 43.3], [-4.92, 10.19, 43.21], [-2.65, 6.28, 42.73], [-1.52, 4.27, 43.28], [-7.34, 11.31, 43.13], [0.23, 2.83, 44.01], [-8.12, 10.24, 42.97], [-5.13, 8.85, 43.07], [-2.72, 8.64, 41.89], [-10.32, 10.24, 41.85], [-7.22, 8.35, 41.75], [-0.31, 5.6, 41.5], [-0.74, 0.89, 40.27], [-9.36, 8.41, 40.36], [-6.15, 6.7, 40.25], [-7.22, 11.68, 40.19], [-4.3, 5.32, 40.02], [-3.25, 3.28, 40.26], [1.86, 3.97, 40.27], [-3.08, 4.61, 40.0], [0.6, 3.49, 40.49], [-8.66, 11.74, 40.13], [-4.82, 6.66, 40.06], [-6.74, 10.42, 40.02], [-3.99, 7.73, 39.95], [-1.9, 5.13, 39.64], [-1.1, 2.86, 38.75], [-4.74, 9.83, 38.67], [-2.08, 7.21, 38.45], [-8.6, 9.78, 38.37], [-7.78, 7.49, 37.33], [-5.68, 4.97, 37.16], [-0.14, 6.62, 37.04], [-4.87, 6.05, 36.99], [-1.11, 0.9, 37.01], [-10.36, 9.18, 36.92], [-6.62, 8.09, 37.01], [2.76, 4.28, 36.96], [-6.51, 9.44, 36.89], [-5.39, 7.4, 36.92], [0.34, 5.35, 36.91], [-3.53, 6.02, 36.82], [-0.38, 4.21, 36.75], [-9.0, 11.77, 36.83], [-6.64, 11.56, 35.63], [-2.47, 4.25, 35.43], [0.71, 2.31, 35.33], [-3.73, 8.2, 35.13], [-4.26, 3.59, 33.93], [-1.38, 2.35, 34.01], [-9.73, 9.34, 33.94], [0.78, 5.61, 33.85], [-7.87, 7.97, 33.84], [-1.64, 6.67, 33.8], [-6.75, 5.92, 33.87], [-6.63, 7.27, 33.74], [-2.9, 6.18, 33.84], [-0.65, 5.66, 33.75], [-8.38, 9.31, 33.77], [1.26, 4.34, 33.73], [-7.58, 10.39, 33.59], [-5.48, 7.88, 33.42], [-4.66, 5.58, 32.39], [-8.3, 12.56, 32.31], [-5.64, 9.93, 32.08], [-0.66, 3.7, 32.0], [0.15, 1.44, 31.08], [-9.28, 7.63, 30.79], [-3.66, 9.34, 30.71], [-8.44, 8.69, 30.69], [-4.63, 3.6, 30.64], [-2.38, 3.05, 30.39], [-10.17, 10.76, 30.72], [-0.77, 6.97, 30.53], [1.5, 3.3, 30.46], [-8.96, 10.04, 30.71], [-3.2, 8.07, 30.56], [-7.11, 8.65, 30.53], [-3.94, 6.95, 30.4], [-1.04, 5.65, 30.47], [1.41, 5.39, 29.19], [-6.1, 6.97, 29.02], [-2.96, 5.09, 28.95], [-7.64, 11.08, 28.84], [-8.13, 6.43, 27.66], [-5.15, 5.05, 27.75], [-2.0, 3.58, 27.18], [-3.07, 8.38, 27.61], [-0.08, 2.3, 27.54], [-10.54, 9.02, 27.97], [-5.48, 9.49, 27.56], [-10.42, 10.3, 27.46], [-6.75, 9.02, 27.53], [-4.49, 8.5, 27.6], [-0.64, 3.57, 27.28], [-2.56, 7.11, 27.5], [0.08, 4.71, 27.25], [-9.25, 10.7, 26.92], [-8.64, 8.38, 26.37], [-0.73, 6.66, 26.16]], "largest_force_eV_per_A": 0.103}, "notes_on_the_results": {"warnings": ["The slab of GeO₂ carries a field, by which its levels are put 0.17 eV lower at the interface than in its middle. The values are less sure for that.", "Sr₂B₂O₅'s bare levels, and so the dipole, are those of its partly filled plane, and may be far from a real surface's. So may the line-up, where the crystals hardly bond.", "In r²SCAN's narrower gaps the two crystals' bands overlap, so charge that passes between them may make the offsets too small."]}, "run_times": ["structure search with the learned potential PET-MAD and D3 (252 atoms): 852 s on 16 vCPUs (AMD EPYC).", "r²SCAN+rVV10 potentials and edges of a bulk crystal in our DFT code, 2 runs (6 to 36 atoms): 4 to 8 s each on 16 vCPUs (AMD EPYC).", "HSE06 band edges of a bulk crystal in our DFT code (6 atoms): 5 s on 16 vCPUs (AMD EPYC).", "HSE06 band edges of a bulk crystal in our DFT code (36 atoms): 28 s on 60 vCPUs (AMD EPYC).", "r²SCAN+rVV10 relaxation of a slab in our DFT code, 3 runs (108 to 252 atoms): 156 to 3,428 s each on 16 vCPUs (AMD EPYC, Intel Xeon).", "r²SCAN+rVV10 single point of a slab in our DFT code, 3 runs (108 to 252 atoms): 50 to 327 s each on 16 vCPUs (AMD EPYC, Intel Xeon)."]}